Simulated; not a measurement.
{"film": "amorphous In–Ga–Zn oxide (In:Ga:Zn = 5:1:6)", "defect": "an added O₂ molecule", "series": "O₂ molecules in amorphous In–Ga–Zn oxide (In:Ga:Zn = 5:1:6), from site to site", "method": "Plane-wave PAW DFT in our DFT code, at the one k-point (¼, ¼, ¼) and at the film's own fixed lattice. r²SCAN found the structures, with the middle of a smooth cutoff at 330 eV in the searches and then at 540 eV. HSE06, DD-PBE0 and HISS are single points at those structures, at 510 eV. DD-PBE0 has 1/ε∞ = 0.256 of exact exchange, by the film's calculated ε∞, and HISS is a double range-separated hybrid. An even number of electrons was relaxed without spin, and then tested for a lower magnetic state in r²SCAN, but not in the hybrids. \"HSE06, relaxed\" is no single point, but has each structure converged again in HSE06. At each charge DFT relaxed starting structures about the site. Where a first round of those gave a form of the wanted sort, with an even number of electrons, a learned potential proposed more. The lowest form of that sort was taken, which needn't be the lowest in the cell. Where hops were searched, it then settled, step by step, into any lower minimum that it reaches with its charge kept, either over less than 0.2 eV or, if that minimum is no hop away, by a way no higher than its lowest hop. The film wasn't annealed about it. The two added O stay bonded: as a molecule at 0, a superoxide at −1 and a peroxide at −2. Unlike other even forms, the molecule was relaxed with spin, as a triplet, and has to keep at least 1.4 of its spin of 2 on its own atoms. Two separate added O may lie lower, and so may the charge −4, as two oxide ions. The first starts lay within about 3.5 Å of the chosen O, and were followed wherever they relaxed to. No dispersion correction was added, which would lower a molecule's energy in the film. Its turning and rattling are treated as harmonic vibrations, which is crude in a wide void. A hop moves the defect by over 1.5 Å, or changes which anions are bonded to each other. It keeps its charge all the way, and in r²SCAN has a barrier back of at least 0.15 eV. Ways on which the charge leaves for a band weren't aimed at, and don't count. A hop may only cross the void that it's in, and leaving that can take several times as much, so the lowest doesn't show how mobile it is. It starts beside its cell's widest void, so the barriers to leaving that are probably higher than those between narrower places. Only the triplet's moves to other voids were aimed at, and at most sites only to those in which the molecule has at least 1.6 of its spin. That shuts out narrow voids, and any where it shares its spin with the film's O. A way counts if it keeps 1.4 at every minimum, though it may have less at a saddle. Splitting, or bonding to the film's O as a singlet, may be easier. A hop's barrier is r²SCAN's highest saddle over the start, with no zero-point energy or correction for images. Where it has several, those within 0.1 eV of that one were tested too, and some lower ones, as where its prefactor is large. Its rate adds the waiting time over any of them that lengthens the wait by a quarter or more in some method. An untested one may still be the slowest. A rate is along that one way, and counts no time in any minimum but the start. A hop's end may fall further. A single hop may be undone, so these aren't the activation energies of diffusion. Climbing-image nudged elastic bands (NEBs) ran towards the likeliest neighbouring minima. A saddle was sought at each hump, and any that converged was relaxed down both sides, until saddles, or NEBs with no hump, joined the two ends, or a few rounds had run. The lowest hops found are given, with each sort of end in turn. Rates are from harmonic transition-state theory with quantum modes and no thermal expansion, times Skodje and Truhlar's tunnelling factor for a parabolic barrier. A prefactor is one saddle's rate divided by exp(−barrier/kT), so it includes the zero-point energy, which the barrier leaves out. Every method's rate has r²SCAN's prefactor, in which any other mode within 15 cm⁻¹ of zero counts as 15. The modes are the whole cell's, at the lower cutoff. Structures and charges are r²SCAN's. A way that was still unjoined after a few rounds of NEBs was dropped, unless those put it under every joined hop, in which case more were run. In, Ga and Zn count as bonded to O, F or N within 2.65, 2.35 and 2.5 Å, and to Cl within 0.35 more. Two anions are bonded within 2.1 Å, or 2.3 with Cl. A metal's count of O leaves out an added O₂. Its bond to O is broken or made if it passes that length by 0.15 Å on both sides.", "film's_making": "The film is modelled by 7 cubic, periodic and stoichiometric cells of 162 atoms, with no surface and no hydrogen of their own. A learned potential cooled each from a melt, at 10 K/ps from 1,900 to 700 K, at no pressure. 1 more of this film's cells was dropped for beginning to crystallise. r²SCAN relaxed the cells to zero pressure, though a cube keeps a shear stress of about 1 GPa, and aged them: it put a vacancy (neutral, and +2) or a proton at each O, or a hydride beside each metal atom, relaxed, undid that and relaxed again, and kept any form that was over 0.04 eV lower with no O–O or metal–metal bond. A wider search can still find lower ones. A sputtered or ALD film isn't made so, and its structure may differ.", "known_errors": "At 14 sites of seven such defects in two compositions, r²SCAN's search was repeated with about twice the starts and paths. Two, of F and Cl in an O's place, found lower starts and hadn't ended. Of the others' 14 lowest barriers, eight stayed within 0.05 eV, and six fell, by 3 to 23%, so a lower hop is often missed. Converged again in cells four times as large, in r²SCAN at the lower cutoff, 13 barriers moved by 0.06 eV (root mean square; 4% of their mean), and one of them by about 20%. Another, which moves 26 atoms, didn't converge there. At the same structures, 94 r²SCAN barriers, none of them O₂'s, differed in VASP by 0.05 eV (root mean square; 4% of their mean), and the oxide ion's by 9%. Against the RPA at the same structures, 131 barriers of F, Cl, N₂ and the oxide ion differed by 8% in r²SCAN, 4% in HSE06, 5% in DD-PBE0 and 14% in HISS (root mean squares, over their mean of 1.3 eV). These defects' prefactors weren't tested, and nor was the harmonic approximation.", "lab_check": "We know of no measured barrier or rate that is surely this defect's, so these values are unchecked.", "cell": {"atoms": "In30 Ga6 Zn36 O90", "side_Å": 12.73, "film's_density_g/cm³": 6.14}, "site": "cell 7, site 109, an O that was chosen beside its cell's widest void", "charges": [{"charge": "0", "start": {"it_is": "a triplet O₂ molecule", "bonds": ["O–O at 1.221 Å"], "its_anions": [{"atom": "O", "its_metals_(and_how_many_O_each_has)": "In at 2.64 Å (5 O)", "Bader_charge_e": -0.06, "spin": 0.91}, {"atom": "O", "its_metals_(and_how_many_O_each_has)": "Zn at 2.29 Å (4 O), Zn at 2.38 Å (4 O)", "Bader_charge_e": -0.18, "spin": 0.76}]}, "other_charges'_lowest_forms,_with_electrons_at_the_conduction_edge": {"−1": {"away_Å": 1.4, "over_this_start,_with_that_move_but_no_barrier_eV": {"r²SCAN": -0.4, "HSE06": -0.66, "DD-PBE0": -0.99, "HISS": -1.37}}, "−2": {"away_Å": 1.3, "over_this_start,_with_that_move_but_no_barrier_eV": {"r²SCAN": -0.85, "HSE06": -1.49, "DD-PBE0": -2.16, "HISS": -2.71}}}, "search": "12 relaxations at neighbouring places, 6 NEBs and 6 saddles, some of which may be the same", "hops": "None with a converged saddle, and its charge and spin kept all the way, was found within about 3.5 eV, which doesn't show that there is none.", "notes": ["r²SCAN's search found a way at about 1.57 eV on which its charge or spin doesn't stay in place, and which isn't counted.", "In r²SCAN, HSE06, DD-PBE0 and HISS, another charge's lowest form lies under this one, so it may sooner change its charge in a film that has free electrons. Doing so in place may take more."]}], "note_on_the_runs": "A run of rough relaxations has up to four, with the time of all and the steps of the longest.", "run_times": ["rough r²SCAN relaxations of a search, in our DFT code, 3 runs (164 atoms): 1,233 to 2,126 s each on 8 vCPUs (AMD EPYC, Intel Xeon).", "rough r²SCAN bands, with their saddles and descents, in our DFT code, 6 runs (164 atoms): 1,352 to 7,646 s each on 8 vCPUs (AMD EPYC, Intel Xeon)."]}